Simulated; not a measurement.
{"formula": "RbPaOCl4", "space_group": "C2/m", "property": "effective masses", "method": {"name": "r²SCAN+rVV10 without spin–orbit coupling or phonons, as the bare bands' conductivity masses, averaged over each edge's carriers at 300 K", "program": "The DFT code and BoltzTraP2 26.3.1"}, "notes": ["A carrier's mass is the harmonic mean over directions.", "The distance to the next band is the least at one k-point, among the states within 0.1 eV of the edge.", "A density-of-states mass gives the effective density of states at 300 K, and can lie under the conductivity mass where a band isn't parabolic.", "Values are capped at 50 mₑ. A heavier mass is only rough, and the interpolation's noise can make it far too light.", "In reality an actinide's 5f bands are much changed by spin–orbit coupling and by correlation, which are left out, so the figures for any edge that is made of them are only a rough guide.", "Coordinates of k are in the reciprocal axes of the conventional cell.", "The remaining notes are on the crystal's structure and ground state.", "Few compounds of Pa have been made, so a missing competing phase is likelier than usual.", "Where empty 5f levels set the gap, that in r²SCAN+rVV10 can be far narrower than a hybrid functional's, and we haven't tested it against measurement.", "With spin–orbit coupling a gap in r²SCAN+rVV10 is usually too narrow, so it needn't be nearer the real one than the gap without."], "caution": "Some of these results are doubtful; see the notes after them.", "structure": {"cell": {"a": 12.089, "b": 4.167, "c": 7.931, "beta": 109.67}, "sites": [["Rb", "2a", 0, 0, 0], ["Pa", "2d", 0, 0.5, 0.5], ["O", "2c", 0, 0, 0.5], ["Cl", "4i", 0.3444, 0, 0.1784], ["Cl", "4i", 0.3503, 0, 0.6708]], "relaxed_in": "r²SCAN+rVV10", "starting_structure": "a guess, made by putting other elements into another crystal's structure, and relaxing or resizing it with learned potentials"}, "values": {"electron_mass_mₑ": 39, "electron_masses_by_direction_mₑ": {"along b": 14, "at 12° from [10−1]": "over 50", "at 13° from [101]": "over 50"}, "electron_density_of_states_mass_mₑ": 23, "effective_density_of_conduction_states_at_300_K_per_cm3": 2.7e+21, "conduction_bottom_at": "zone-boundary point k = (0.5, 0.5, 0)", "distance_to_the_next_conduction_band_eV": 0.2, "hole_mass_mₑ": 1.9, "hole_masses_by_direction_mₑ": {"along b": 1.1, "at 7° from a": 2.4, "at 7° from the normal to the ab plane": 3.9}, "hole_density_of_states_mass_mₑ": 2.4, "effective_density_of_valence_states_at_300_K_per_cm3": 9.1e+19, "valence_top_at": "Γ", "distance_to_the_next_valence_band_eV": 0.01}, "ground_state": {"method": "r²SCAN+rVV10", "program": "dft", "energy_above_hull_meV_per_atom": 0, "magnetic_order": "none"}, "notes_on_the_results": {"notes": ["Electrons, whose edge lies at the zone-boundary point k = (0.5, 0.5, 0): 13.8 mₑ along b, 280 at 12° from [10−1] and 530 at 13° from [101], with a harmonic mean of 38.6. Their density-of-states mass, with all bands and valleys, is 22.7 mₑ. At the edge's own wavevector, the next band lies 0.20 eV higher. Among the states within 0.1 eV of the edge, that vertical distance is no smaller.", "The remaining notes are on the crystal's structure and ground state.", "The crystal's strongest bonds, judged by their lengths, formed layers before its relaxation, and now form a three-dimensional network."], "on_the_method": {"known_error": "We have no test on bands as narrow as its electrons', whose masses depend strongly on the functional, and whose real carriers often hop as small polarons."}}, "run_times": {"this_property": ["r²SCAN+rVV10 single point with band energies (7 atoms, 60 k-points, bands at 86 k-points): 13 s on 4 vCPUs (AMD EPYC).", "r²SCAN+rVV10 single point with band energies, 4 runs (7 atoms, 60 k-points): from 7 s (bands at 303 k-points) to 11 s (bands at 320 k-points) on 16 vCPUs (AMD EPYC), summing to 37 s.", "BoltzTraP2, band interpolation and Boltzmann transport (7 atoms, 9 bands, 613 irreducible k-points): 11 s on 4 vCPUs (Intel Xeon).", "Together these used 11 vCPU-minutes."]}}